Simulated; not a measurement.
{"formula": "Hf3Pt12Sn", "space_group": "P4/mmm", "property": "orbital make-up of the electronic states", "method": {"name": "r²SCAN, with Löwdin's projections of the states", "program": "our DFT code", "known_error": "In our tests on 61 crystals, our DFT code and VASP agreed within 0.05 eV on a centre and 1 point on a share nine times in ten, but another choice of orbitals often changes a share by 10 to 60% of itself, and typically moves a centre by 0.1 eV, or by 0.3 for an early metal's d and 0.7 for a metal's p."}, "notes": ["Our DFT code projects the states on free atoms' orbitals, made orthogonal by Löwdin's method, and our own script averages over energy, so counts and shares are approximate.", "A shell's centre is the mean energy of the middle 80% of its filled states, over all its element's atoms, and its marks are the means around their 10% and 90% points. Its count includes its share of the bonds, so a formally empty shell has one too.", "Energies are from the Fermi level, and states are counted down to −12 eV, or −17 for Hf 5d, Sn 5s and Sn 5p. A shell may have gaps between its marks, so its centre is a mean and needn't be a level. Weight in a distant band can pull a mark far out, and the centre too.", "Densities of states are of both spins, and are converged to about 5%, except beside narrow peaks and in dips. Those at the Fermi level are averaged over about 0.1 eV, so beside a steep edge they take in its tail.", "The rest of the states lies in shells that aren't named, such as most elements' outer s, or in no orbital, as between the atoms. Most metals' empty p shells aren't projected on, so their neighbours' counts and shares take in part of that weight.", "These states are calculated without spin–orbit coupling, which would split Hf 5d, Pt 5d and Sn 5p."], "structure": {"cell": {"a": 4.009, "c": 16.077}, "sites": [["Hf", "1a", 0, 0, 0], ["Hf", "2g", 0, 0, 0.2495], ["Pt", "1c", 0.5, 0.5, 0], ["Pt", "1d", 0.5, 0.5, 0.5], ["Pt", "2h", 0.5, 0.5, 0.2487], ["Pt", "4i", 0, 0.5, 0.1242], ["Pt", "4i", 0, 0.5, 0.3713], ["Sn", "1b", 0, 0, 0.5]], "relaxed_in": "r²SCAN", "starting_structure": "a guess, made by putting other elements into another crystal's structure, and relaxing or resizing it with learned potentials"}, "values": {"filled_shells": {"Hf 5d": {"electrons_per_atom": 2.9, "centre_eV": -4.19, "lower_mark_eV": -6.7, "upper_mark_eV": -1.5}, "Pt 5d": {"electrons_per_atom": 9.0, "centre_eV": -3.82, "lower_mark_eV": -6.2, "upper_mark_eV": -1.4}, "Sn 5s": {"electrons_per_atom": 1.4, "centre_eV": -8.44, "lower_mark_eV": -11.0, "upper_mark_eV": -1.9}, "Sn 5p": {"electrons_per_atom": 2.5, "centre_eV": -5.41, "lower_mark_eV": -7.9, "upper_mark_eV": -1.8}}, "states_at_the_fermi_level_per_eV_per_atom": 0.13, "mean_states_per_eV_per_atom_in_ranges_from_the_fermi_level": {"−1.5 to 0 eV": 0.52, "−0.3 to 0 eV": 0.25, "0 to 0.3 eV": 0.077, "0 to 1.5 eV": 0.44}, "shares_at_the_fermi_level_percent": {"Pt 5d": 68, "Sn 5p": 11, "Hf 5d": 6, "Sn 5s": 1, "the rest": 15}, "states_at_the_fermi_level_per_eV_per_atom_of_its_element": {"Hf 5d": 0.041, "Pt 5d": 0.12, "Sn 5s": 0.011, "Sn 5p": 0.22}}, "ground_state": {"method": "r²SCAN", "program": "our DFT code", "energy_above_hull_meV_per_atom": 0, "magnetic_order": "none"}, "notes_on_the_results": {"notes": ["Within 1.5 eV of the Fermi level the density of states, per eV and atom and averaged over about 0.1 eV, is highest (1.16) at +1.30 eV. Within 1.5 eV of the Fermi level it is lowest (0.073) at +0.20 eV."]}, "run_times": {"this_property": ["Our DFT code, r²SCAN single point with density of states (16 atoms, 243 k-points, 1,024-point k-mesh for the density of states): 68 s on 16 vCPUs (Intel Xeon)."]}}